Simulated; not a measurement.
{"material": "P4₂/mnm TiO₂(110) on F-43m CdTe(110)", "family": "junctions of semiconductors and insulators", "design": {"substrate": "CdTe", "film": "TiO2", "fit": 1}, "method": "One abrupt interface between two stoichiometric slabs in vacuum, at 0 K, with the film strained to the substrate. Indices are on the axes of each space group's standard setting. Each crystal was relaxed beforehand in r²SCAN+rVV10 in VASP. The learned potential PET-MAD ranked its faces and endings, and with D3 chose the arrangement, and but for magnetic metals and some other magnets set the film's thinning and inner displacements and each slab's far face, which DFT holds as they are. r²SCAN+rVV10 in our DFT code (PAW, 480 eV, dipole correction) relaxed up to 6 Å on each side of the interface, and the same atoms of each slab alone, for up to three pairs of endings. The values are those of the pair with the highest work of separation less the cost of its two cuts, which is the potential's. Band edges are those of the unstrained bulk crystals in HSE06, plus any spin–orbit shift from r²SCAN in VASP, lined up by the atoms' potentials in each slab's middle, and followed to the interface along any field there.", "check_against_measurements": {"summary": "The valence offsets were compared with published measurements on 103 pairs, whatever face was measured, and the conduction offsets on 40, many of them derived from measured gaps. They were 0.91 and 0.93 eV off (root mean square). Half of the valence offsets were within 0.38 eV, but 19 missed by over 1 eV, and the worst by 3.9 eV. Sorted afterwards, those with a face that is said to be made neutral by a partly filled plane, or with a warning of a field, did no better than predicting no change, and those with a gap of over 6 eV were about 1.2 eV off. The work and the dipole are unchecked. About a fifth of the library was added after this comparison: most of its magnets, ordered alloys and semimetals, every crystal of over 24 atoms, and those with Pr, Nd or a noble gas.", "properties": {"valence offset": {"bar": "missed, with a mean error in a change of 0.92 eV, against a bar of 0.35 and 1.76 for predicting no change", "least_change_taken_as_resolved": "0.95 eV"}, "conduction offset": {"bar": "missed, with a mean error in a change of 0.70 eV, against a bar of 0.35 and 1.42 for predicting no change", "least_change_taken_as_resolved": "0.95 eV"}}}, "known_limit": "Our DFT code often warns that a k-mesh, which is shifted off Γ, lacks the crystal's symmetry. For 107 bulk crystals with that warning, the HSE06 gaps were within 0.1 eV of VASP's. Its effect on the slabs is untested.", "warnings": ["Nothing tests whether the two crystals would react, or whether this interface could be grown. Other faces, endings or oxygen contents can give very different values."], "substrate": {"formula": "CdTe", "space_group": "F-43m", "lattice_lengths_A": [6.527, 6.527, 6.527], "face": "(110)", "cells_in_the_ending": 1, "outer_planes_before_relaxing": "CdTe, CdTe at 2.3 Å", "hse06_gap_eV": 1.29, "r2scan_rvv10_gap_without_spin_orbit_coupling_eV": 1.17, "spin_orbit_coupling_included": true, "bare_ionisation_energy_eV": 5.46, "bare_electron_affinity_eV": 4.17}, "film": {"formula": "TiO2", "space_group": "P4_2/mnm", "lattice_lengths_A": [4.587, 4.587, 2.957], "face": "(110)", "cells_in_the_ending": 1, "outer_planes_before_relaxing": "O, Ti₂O₂ at 1.3 Å, O at 2.5 Å", "note": "The lattice lengths are the unstrained crystal's, and the bare levels the strained film's.", "hse06_gap_eV": 3.37, "r2scan_rvv10_gap_without_spin_orbit_coupling_eV": 2.21, "spin_orbit_coupling_included": false, "bare_ionisation_energy_eV": 8.03, "bare_electron_affinity_eV": 4.65}, "fit": "3 cells of TiO₂(110) on 2 of CdTe(110), with [1-10] along [001], in 60.2 Å² and 148 atoms; the film is strained by +4.0% and +0.6% in the plane and −1.2% along its normal", "values": {"valence_offset_eV": -2.48, "conduction_offset_eV": -0.4, "work_of_separation_J_per_m2": 0.56, "shortest_distance_across_A": 2.36, "interface_dipole_eV": 0.09, "alignment": "staggered (type II), with the lower conduction edge in TiO₂ and the higher valence edge in CdTe"}, "standard_errors": {}, "definitions": {"valence_offset_eV": "The film's valence edge less the substrate's.", "conduction_offset_eV": "The film's conduction edge less the substrate's.", "work_of_separation_J_per_m2": "The energy to part the interface into two relaxed slabs, with the film still strained.", "shortest_distance_across_A": "The shortest distance between an atom of the substrate and one of the film.", "interface_dipole_eV": "How far joining raises the film's levels against the substrate's, from where a common vacuum level puts them."}, "search": ["the learned potential PET-MAD, with D3's dispersion, relaxed 32 placings, and has a work of separation of 0.70 J/m² for this one", "CdTe ends, before relaxing and in one cell of its face, in CdTe, CdTe at 2.3 Å", "TiO₂ ends, before relaxing and in one cell of its face, in O, Ti₂O₂ at 1.3 Å, O at 2.5 Å"], "other_endings": [], "bonding": "shortest distance across 2.36 Å (O–Cd, the film's atom first); contacts within 1.17 times their covalent radii and 0.7 Å of both atoms' shortest: O–Cd 3.3 per nm² at 2.36–2.39 Å, Ti–Te 3.3 per nm² at 2.98–3.42 Å", "structure": {"cell_A": [[0.0, 6.527, 0.0], [-9.23, 0.0, 0.0], [0.0, 0.0, 56.0]], "symbols": "Cd Te Cd Te Cd Te Cd Te Cd Te Cd Te Cd Te Cd Te Cd Te Cd Te Cd Te Cd Te Cd Te Cd Te Cd Te Cd Te Cd Te Cd Te Cd Te Cd Te O Ti Ti O O O O Ti Ti O O O O Ti Ti O O O O Ti Ti O O O O Ti Ti O O O O Ti Ti O O O O Ti Ti O O O O Ti Ti O O O O Ti Ti O O O O Ti Ti O O O O Ti Ti O O O O Ti Ti O O O O Ti Ti O O O O Ti Ti O O O O Ti Ti O O O O Ti Ti O O O O Ti Ti O O O O Ti Ti O O O", "substrate_atoms": 40, "positions_from_the_learned_potential_A": [[-2.31, 3.73, 8.25], [-4.62, 5.04, 7.45], [-4.62, 6.46, 9.87], [-2.31, 1.58, 10.0], [-2.31, 3.26, 12.26], [-4.62, 4.9, 12.26], [-4.62, 6.53, 14.57], [-2.31, 1.63, 14.57], [-2.31, 3.26, 16.87], [-4.62, 4.9, 16.87], [-4.62, 0.0, 19.18], [-2.31, 1.63, 19.18], [-2.31, 3.26, 21.49], [-4.62, 4.9, 21.49], [-4.62, 0.0, 23.8], [-2.31, 1.63, 23.8], [-2.34, 3.29, 26.08], [-4.66, 4.86, 26.06], [-4.51, 0.03, 28.29], [-2.34, 1.8, 28.4], [-6.93, 3.73, 8.25], [-0.0, 5.04, 7.45], [-0.0, 6.46, 9.87], [-6.93, 1.58, 10.0], [-6.92, 3.26, 12.26], [0.0, 4.9, 12.26], [-9.23, 6.53, 14.57], [-6.92, 1.63, 14.57], [-6.92, 3.26, 16.87], [-9.23, 4.9, 16.87], [0.0, 0.0, 19.18], [-6.92, 1.63, 19.18], [-6.92, 3.26, 21.49], [0.0, 4.9, 21.49], [0.0, 0.0, 23.8], [-6.92, 1.63, 23.8], [-6.95, 3.2, 26.22], [-0.01, 4.85, 26.06], [-0.14, 0.06, 28.26], [-6.93, 1.51, 28.41], [-0.62, 1.99, 48.55], [-0.64, 5.25, 47.15], [-2.08, 1.98, 47.53], [-2.18, 4.03, 47.44], [-2.18, 6.46, 47.46], [-0.71, 1.98, 46.05], [-0.67, 5.27, 45.37], [-0.68, 2.15, 44.22], [-2.23, 5.43, 44.02], [-2.23, 0.69, 44.12], [-2.22, 3.29, 44.14], [-0.69, 5.26, 42.88], [-0.68, 2.0, 42.17], [-0.68, 5.26, 40.92], [-2.22, 2.0, 40.92], [-2.22, 3.99, 40.92], [-2.22, 0.01, 40.92], [-0.69, 2.0, 39.68], [-0.68, 5.26, 38.97], [-0.68, 2.0, 37.72], [-2.22, 5.26, 37.72], [-2.22, 0.72, 37.72], [-2.22, 3.27, 37.72], [-0.69, 5.26, 36.47], [-0.68, 2.0, 35.76], [-0.73, 5.39, 34.46], [-2.23, 2.15, 34.66], [-2.21, 3.97, 34.54], [-2.23, 0.02, 34.5], [-0.69, 2.01, 33.3], [-0.65, 5.23, 32.6], [-0.77, 1.97, 31.52], [-2.38, 5.2, 31.19], [-2.24, 0.73, 31.32], [-2.22, 3.25, 31.29], [-0.7, 5.3, 30.07], [-3.69, 1.99, 48.55], [-3.72, 5.25, 47.15], [-5.15, 1.98, 47.53], [-5.25, 4.03, 47.44], [-5.25, 6.46, 47.46], [-3.79, 1.98, 46.05], [-3.75, 5.27, 45.37], [-3.76, 2.15, 44.22], [-5.3, 5.43, 44.02], [-5.3, 0.69, 44.12], [-5.3, 3.29, 44.14], [-3.76, 5.26, 42.88], [-3.76, 2.0, 42.17], [-3.76, 5.26, 40.92], [-5.3, 2.0, 40.92], [-5.3, 3.99, 40.92], [-5.3, 0.01, 40.92], [-3.76, 2.0, 39.68], [-3.76, 5.26, 38.97], [-3.76, 2.0, 37.72], [-5.3, 5.26, 37.72], [-5.3, 0.72, 37.72], [-5.3, 3.27, 37.72], [-3.76, 5.26, 36.47], [-3.76, 2.0, 35.76], [-3.79, 5.39, 34.47], [-5.33, 2.16, 34.57], [-5.28, 3.96, 34.53], [-5.3, 0.01, 34.51], [-3.78, 2.01, 33.28], [-3.73, 5.22, 32.59], [-3.82, 1.94, 31.49], [-5.46, 5.24, 31.24], [-5.25, 0.72, 31.23], [-5.32, 3.21, 31.19], [-3.8, 5.27, 30.06], [-6.77, 1.99, 48.55], [-6.8, 5.25, 47.15], [-8.23, 1.98, 47.53], [-8.33, 4.03, 47.44], [-8.33, 6.46, 47.46], [-6.87, 1.98, 46.05], [-6.82, 5.27, 45.37], [-6.83, 2.15, 44.22], [-8.38, 5.43, 44.02], [-8.38, 0.69, 44.12], [-8.38, 3.29, 44.14], [-6.84, 5.26, 42.88], [-6.84, 2.0, 42.17], [-6.84, 5.26, 40.92], [-8.38, 2.0, 40.92], [-8.38, 3.99, 40.92], [-8.38, 0.01, 40.92], [-6.84, 2.0, 39.68], [-6.84, 5.26, 38.97], [-6.84, 2.0, 37.72], [-8.38, 5.26, 37.72], [-8.38, 0.72, 37.72], [-8.38, 3.27, 37.72], [-6.84, 5.26, 36.47], [-6.84, 2.0, 35.76], [-6.88, 5.41, 34.5], [-8.36, 2.16, 34.6], [-8.36, 3.97, 34.54], [-8.38, 0.02, 34.51], [-6.85, 2.02, 33.24], [-6.82, 5.24, 32.61], [-6.93, 2.08, 31.38], [-8.49, 5.29, 31.21], [-8.43, 0.75, 31.25], [-8.41, 3.22, 31.21], [-6.88, 5.26, 30.13]], "relaxed_positions_A": [[-2.31, 3.73, 8.25], [-4.62, 5.04, 7.45], [-4.62, 6.46, 9.87], [-2.31, 1.58, 10.0], [-2.31, 3.26, 12.26], [-4.62, 4.9, 12.26], [-4.62, 6.53, 14.57], [-2.31, 1.63, 14.57], [-2.31, 3.26, 16.87], [-4.62, 4.9, 16.87], [-4.62, 0.0, 19.18], [-2.31, 1.63, 19.18], [-2.31, 3.26, 21.49], [-4.62, 4.9, 21.49], [-4.62, 0.0, 23.8], [-2.31, 1.63, 23.8], [-2.33, 3.29, 26.05], [-4.65, 4.85, 26.06], [-4.5, 0.05, 28.22], [-2.35, 1.82, 28.42], [-6.93, 3.73, 8.25], [-0.0, 5.04, 7.45], [-0.0, 6.46, 9.87], [-6.93, 1.58, 10.0], [-6.92, 3.26, 12.26], [0.0, 4.9, 12.26], [-9.23, 6.53, 14.57], [-6.92, 1.63, 14.57], [-6.92, 3.26, 16.87], [-9.23, 4.9, 16.87], [0.0, 0.0, 19.18], [-6.92, 1.63, 19.18], [-6.92, 3.26, 21.49], [0.0, 4.9, 21.49], [0.0, 0.0, 23.8], [-6.92, 1.63, 23.8], [-6.94, 3.2, 26.18], [0.0, 4.86, 26.07], [-0.14, 0.1, 28.22], [-6.92, 1.55, 28.44], [-0.61, 1.99, 48.58], [-0.64, 5.25, 47.19], [-2.07, 1.99, 47.57], [-2.18, 4.03, 47.48], [-2.17, 6.47, 47.49], [-0.71, 1.98, 46.08], [-0.67, 5.28, 45.4], [-0.68, 2.15, 44.25], [-2.23, 5.43, 44.05], [-2.23, 0.7, 44.15], [-2.22, 3.29, 44.17], [-0.68, 5.26, 42.91], [-0.68, 2.0, 42.2], [-0.68, 5.26, 40.96], [-2.22, 2.0, 40.96], [-2.22, 3.99, 40.96], [-2.22, 0.01, 40.96], [-0.68, 2.0, 39.71], [-0.68, 5.26, 39.0], [-0.68, 2.0, 37.75], [-2.22, 5.26, 37.75], [-2.22, 0.73, 37.75], [-2.22, 3.27, 37.75], [-0.68, 5.26, 36.5], [-0.68, 2.0, 35.79], [-0.72, 5.38, 34.48], [-2.23, 2.14, 34.67], [-2.21, 3.97, 34.57], [-2.23, 0.02, 34.54], [-0.68, 2.01, 33.32], [-0.65, 5.24, 32.63], [-0.78, 1.97, 31.53], [-2.34, 5.2, 31.2], [-2.24, 0.74, 31.39], [-2.21, 3.26, 31.34], [-0.7, 5.33, 30.11], [-3.69, 1.99, 48.58], [-3.72, 5.25, 47.19], [-5.15, 1.99, 47.57], [-5.25, 4.03, 47.48], [-5.25, 6.47, 47.49], [-3.79, 1.98, 46.08], [-3.75, 5.28, 45.4], [-3.75, 2.15, 44.25], [-5.3, 5.43, 44.05], [-5.3, 0.7, 44.15], [-5.3, 3.29, 44.17], [-3.76, 5.26, 42.91], [-3.76, 2.0, 42.2], [-3.76, 5.26, 40.96], [-5.3, 2.0, 40.96], [-5.3, 3.99, 40.96], [-5.3, 0.01, 40.96], [-3.76, 2.0, 39.71], [-3.76, 5.26, 39.0], [-3.76, 2.0, 37.75], [-5.3, 5.26, 37.75], [-5.3, 0.73, 37.75], [-5.3, 3.27, 37.75], [-3.76, 5.26, 36.5], [-3.76, 2.0, 35.79], [-3.79, 5.38, 34.48], [-5.33, 2.15, 34.58], [-5.29, 3.97, 34.56], [-5.3, 0.02, 34.55], [-3.78, 2.02, 33.3], [-3.74, 5.23, 32.62], [-3.83, 1.93, 31.5], [-5.43, 5.24, 31.24], [-5.25, 0.73, 31.27], [-5.32, 3.22, 31.23], [-3.8, 5.29, 30.1], [-6.77, 1.99, 48.58], [-6.8, 5.25, 47.19], [-8.23, 1.99, 47.57], [-8.33, 4.03, 47.48], [-8.33, 6.47, 47.49], [-6.86, 1.98, 46.08], [-6.82, 5.28, 45.4], [-6.83, 2.15, 44.25], [-8.38, 5.43, 44.05], [-8.38, 0.7, 44.15], [-8.38, 3.29, 44.17], [-6.84, 5.26, 42.91], [-6.84, 2.0, 42.2], [-6.84, 5.26, 40.96], [-8.38, 2.0, 40.96], [-8.38, 3.99, 40.96], [-8.38, 0.01, 40.96], [-6.84, 2.0, 39.71], [-6.84, 5.26, 39.0], [-6.84, 2.0, 37.75], [-8.38, 5.26, 37.75], [-8.38, 0.73, 37.75], [-8.38, 3.27, 37.75], [-6.84, 5.26, 36.5], [-6.84, 2.0, 35.79], [-6.87, 5.41, 34.51], [-8.35, 2.15, 34.6], [-8.36, 3.97, 34.57], [-8.38, 0.02, 34.55], [-6.85, 2.02, 33.27], [-6.82, 5.25, 32.64], [-6.94, 2.1, 31.37], [-8.46, 5.3, 31.23], [-8.43, 0.76, 31.29], [-8.41, 3.24, 31.24], [-6.87, 5.26, 30.17]], "largest_force_eV_per_A": 0.041}, "run_times": ["structure search with the learned potential PET-MAD and D3 (148 atoms): 430 s on 16 vCPUs (AMD EPYC).", "r²SCAN+rVV10 potentials and edges of a bulk crystal in our DFT code, 2 runs (2 to 6 atoms): 4 s each on 16 vCPUs (AMD EPYC).", "HSE06 band edges of a bulk crystal in our DFT code, 2 runs (2 to 6 atoms): 6 to 9 s each on 16 vCPUs (AMD EPYC).", "r²SCAN+rVV10 relaxation of a slab in our DFT code, 3 runs (40 to 148 atoms): 30 to 837 s each on 16 vCPUs (AMD EPYC).", "r²SCAN+rVV10 single point of a slab in our DFT code, 3 runs (40 to 148 atoms): 30 to 250 s each on 16 vCPUs (AMD EPYC, Intel Xeon)."]}